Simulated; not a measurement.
{"formula": "Zr10Bi7", "space_group": "P-31m", "property": "orbital make-up of the electronic states", "method": {"name": "r²SCAN, with Löwdin's projections of the states", "program": "our DFT code", "known_error": "In our tests on 61 crystals, our DFT code and VASP agreed within 0.05 eV on a centre and 1 point on a share nine times in ten, but another choice of orbitals often changes a share by 10 to 60% of itself, and typically moves a centre by 0.1 eV, or by 0.3 for an early metal's d and 0.7 for a metal's p."}, "notes": ["Our DFT code projects the states on free atoms' orbitals, made orthogonal by Löwdin's method, and our own script averages over energy, so counts and shares are approximate.", "A shell's centre is the mean energy of the middle 80% of its filled states, over all its element's atoms, and its marks are the means around their 10% and 90% points. Its count includes its share of the bonds, so a formally empty shell has one too.", "Energies are from the Fermi level, and states are counted down to −17 eV. A shell may have gaps between its marks, so its centre is a mean and needn't be a level. Weight in a distant band can pull a mark far out, and the centre too.", "Densities of states are of both spins, and are converged to about 5%, except beside narrow peaks and in dips. Those at the Fermi level are averaged over about 0.1 eV, so beside a steep edge they take in its tail.", "The rest of the states lies in shells that aren't named, such as most elements' outer s, or in no orbital, as between the atoms. Most metals' empty p shells aren't projected on, so their neighbours' counts and shares take in part of that weight.", "These states are calculated without spin–orbit coupling, which would split Bi 6p."], "values": {"filled_shells": {"Zr 4d": {"electrons_per_atom": 3.2, "centre_eV": -2.07, "lower_mark_eV": -5.7, "upper_mark_eV": -0.5}, "Bi 6s": {"electrons_per_atom": 1.6, "centre_eV": -11.99, "lower_mark_eV": -12.7, "upper_mark_eV": -10.0}, "Bi 6p": {"electrons_per_atom": 3.5, "centre_eV": -3.79, "lower_mark_eV": -5.5, "upper_mark_eV": -2.1}}, "states_at_the_fermi_level_per_eV_per_atom": 0.62, "mean_states_per_eV_per_atom_in_ranges_from_the_fermi_level": {"−1.5 to 0 eV": 0.66, "−0.3 to 0 eV": 0.49, "0 to 0.3 eV": 0.69, "0 to 1.5 eV": 0.85}, "shares_at_the_fermi_level_percent": {"Zr 4d": 84, "Bi 6p": 7, "Bi 6s": 1, "the rest": 8}, "states_at_the_fermi_level_per_eV_per_atom_of_its_element": {"Zr 4d": 0.89, "Bi 6s": 0.016, "Bi 6p": 0.11}}, "structure": {"cell": {"a": 8.816, "c": 6.011}, "sites": [["Zr", "2c", "1/3", "2/3", 0], ["Zr", "2d", "1/3", "2/3", 0.5], ["Zr", "6k", 0.2665, 0, 0.2836], ["Bi", "1a", 0, 0, 0], ["Bi", "6k", 0.3869, 0, 0.7585]], "relaxed_in": "r²SCAN", "starting_structure": "a guess, made by putting other elements into another crystal's structure, and relaxing or resizing it with learned potentials"}, "ground_state": {"method": "r²SCAN", "program": "our DFT code", "energy_above_hull_meV_per_atom": 0, "magnetic_order": "none"}, "notes_on_the_results": {"notes": ["Within 1.5 eV of the Fermi level the density of states, per eV and atom and averaged over about 0.1 eV, is highest (1.56) at the upper end of that range. Within 1.5 eV of the Fermi level it is lowest (0.42) at −0.50 eV."]}, "run_times": {"this_property": ["Our DFT code, r²SCAN single point with density of states (17 atoms, 150 k-points, 891-point k-mesh for the density of states): 46 s on 16 vCPUs (AMD EPYC)."]}}